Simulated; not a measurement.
{"formula": "PdPt3Sb8", "space_group": "R-3", "property": "plasma frequency and Fermi velocity", "method": {"name": "r²SCAN", "program": "The DFT code and BoltzTraP2 26.3.1", "known_error": "In our tests on 28 metals, its plasma frequencies missed the measured ones by 13% in the median and were mostly too high, most of all in the magnets Fe and FeSn, at 1.7 and 2.6 times the measured."}, "notes": ["BoltzTraP2 interpolated the bands from 926 irreducible k-points. The sums over the Fermi surface are at 300 K, without spin–orbit coupling. The plasma frequency is Drude's, unscreened. All electrons are taken to have one mean free path λ, which isn't calculated. Correlations that make electrons heavier are left out."], "structure": {"cell": {"a": 9.215, "c": 11.253}, "sites": [["Pd", "3a", 0, 0, 0], ["Pt", "9e", 0.5, 0, 0], ["Sb", "6c", 0, 0, 0.3753], ["Sb", "18f", 0.0003, 0.2506, 0.8754]], "relaxed_in": "r²SCAN", "starting_structure": "a guess, made by putting other elements into another crystal's structure, and relaxing or resizing it with learned potentials"}, "values": {"plasma_frequency_eV": 1.57, "rms_fermi_velocity_1e5_m_per_s": 4.02, "resistivity_times_mean_free_path_1e-16_ohm_m2": 84.7, "lowest_plasma_frequency_eV": 1.53, "highest_plasma_frequency_eV": 1.65, "resistivity_times_mean_free_path_along_best_axis_1e-16_ohm_m2": 79.4, "resistivity_times_mean_free_path_along_worst_axis_1e-16_ohm_m2": 87.5}, "ground_state": {"method": "r²SCAN", "program": "dft", "energy_above_hull_meV_per_atom": 1, "magnetic_order": "none"}, "notes_on_the_results": {"notes": ["The plasma frequency is 1.53 eV in the ab plane and 1.65 along c, with a root mean square of 1.57. On their own k-mesh, these sums have 0.13 states per eV and atom at the Fermi level.", "The resistivity times λ is 87.5 × 10⁻¹⁶ Ω m² in the ab plane and 79.4 along c, with a harmonic mean of 84.7."]}, "run_times": {"this_property": ["r²SCAN single point with band energies, 7 runs (12 atoms, 196 k-points): from 14 s (bands at 120 k-points) to 39 s (bands at 926 k-points) on 16 vCPUs, summing to 3.1 min.", "BoltzTraP2, band interpolation and Boltzmann transport, 4 runs (12 atoms, 7 bands): from 3 s (46 irreducible k-points) to 6 s (926 irreducible k-points) on 4 vCPUs (Intel Xeon), summing to 16 s.", "Together these used 51 vCPU-minutes."]}}